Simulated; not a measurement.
{"series": "Adsorption of the compounds MCl5 on amorphous HfO₂ with 6.7 OH per nm²", "what_changes": "the central atom M", "about": "These values are gathered from the members' own records, and the series may have further members that aren't given here. A pair of members is compared in the methods that have both. The methods disagree on it if two put it in opposite orders, each by more than any stated margin, and it's otherwise too close to tell if one is within that margin. Signs are counted likewise. A percentage is null where the mean size is within the margin. Agreement between methods doesn't show that they're right.", "quantities": [{"quantity": "adsorption energy, in eV", "methods_and_checks": ["Plane-wave PAW DFT, with one adsorbate in a periodic slab's cell. A learned potential proposed the poses, r²SCAN+rVV10 relaxed the best, and the other functionals took its lowest structure, which they relaxed again on metals and left as it was elsewhere, so another form may be lower in them. Each value is for the lowest structure found in which the adsorbate stays whole, counted from the clean slab and the free adsorbate, and is negative for binding. A member that reacted in every start, or in effect in its lowest structure, is missing. Reactions weren't searched for and no barrier was calculated, so a member with no remark on a lower product may be only metastable too. Members can also differ in their cell, as each one's coverage shows, and unlike surfaces in their slab's thickness and in how fully they're ended."], "members": [{"member": "NbCl5", "note": "0.8 per nm²; Nb bonded to the surface's O at 1.87 Å, hydrogen-bonded, with 1 Hf–O and 1 O–H bonds of the slab opened; its class is unchecked against measurements", "r²SCAN+rVV10": -2.38, "rev-vdW-DF2": -2.09, "RPBE-D3": -1.98, "HSE06-D3": -2.47, "ωB97M-V": -2.46}, {"member": "MoCl5", "note": "0.8 per nm²; Mo bonded to the surface's O at 1.77 Å, hydrogen-bonded, with 2 Hf–O and 1 O–H bonds of the slab opened, reaching below the outermost atoms; its class is unchecked against measurements", "r²SCAN+rVV10": -2.87, "rev-vdW-DF2": -2.41, "RPBE-D3": -2.34, "HSE06-D3": -3.06, "ωB97M-V": -3.0}, {"member": "TaCl5", "note": "0.8 per nm²; Ta bonded to the surface's O at 1.89 Å, hydrogen-bonded, with 1 Hf–O and 1 O–H bonds of the slab opened; its class is unchecked against measurements", "r²SCAN+rVV10": -2.47, "rev-vdW-DF2": -2.16, "RPBE-D3": -2.05, "HSE06-D3": -2.56, "ωB97M-V": -2.52}, {"member": "WCl5", "note": "0.8 per nm²; W bonded to the surface's O at 1.79 Å, hydrogen-bonded, with 2 Hf–O and 1 O–H bonds of the slab opened, reaching below the outermost atoms; its class is unchecked against measurements", "r²SCAN+rVV10": -3.0, "rev-vdW-DF2": -2.54, "RPBE-D3": -2.41, "HSE06-D3": -3.2, "ωB97M-V": -3.11}], "agreement": {"margin": 0.05, "all methods": {"on_each_member's_sign": {"agree": 4, "disagree": 0}, "on_each_pair's_order": {"agree": 6, "disagree": 0}}, "rev-vdW-DF2 against r²SCAN+rVV10": {"on_each_member's_sign": {"agree": 4, "disagree": 0}, "on_each_pair's_order": {"agree": 6, "disagree": 0}, "mean_difference": 0.38, "mean_absolute_difference_as_percent_of_the_mean_size": 14.2, "mean_absolute_difference_in_changes_between_members_as_percent_of_their_mean_size": 29.2}, "RPBE-D3 against r²SCAN+rVV10": {"on_each_member's_sign": {"agree": 4, "disagree": 0}, "on_each_pair's_order": {"agree": 6, "disagree": 0}, "mean_difference": 0.485, "mean_absolute_difference_as_percent_of_the_mean_size": 18.1, "mean_absolute_difference_in_changes_between_members_as_percent_of_their_mean_size": 30.1}, "HSE06-D3 against r²SCAN+rVV10": {"on_each_member's_sign": {"agree": 4, "disagree": 0}, "on_each_pair's_order": {"agree": 6, "disagree": 0}, "mean_difference": -0.143, "mean_absolute_difference_as_percent_of_the_mean_size": 5.3, "mean_absolute_difference_in_changes_between_members_as_percent_of_their_mean_size": 19.0}, "ωB97M-V against r²SCAN+rVV10": {"on_each_member's_sign": {"agree": 4, "disagree": 0}, "on_each_pair's_order": {"agree": 6, "disagree": 0}, "mean_difference": -0.0925, "mean_absolute_difference_as_percent_of_the_mean_size": 3.5, "mean_absolute_difference_in_changes_between_members_as_percent_of_their_mean_size": 11.9}}}]}